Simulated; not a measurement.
{"material": "R-3 La₄Ti₃O₁₂(10-14) on I4₁/amd TiO₂(112)", "family": "junctions of semiconductors and insulators", "design": {"substrate": "TiO2 I4_1/amd", "film": "La4Ti3O12", "fit": 1}, "method": "One abrupt interface between two stoichiometric slabs in vacuum, at 0 K, with the film strained to the substrate. Indices are on the axes of each space group's standard setting. Each crystal was relaxed beforehand in r²SCAN+rVV10 in VASP. The learned potential PET-MAD ranked its faces and endings, and with D3 chose the arrangement, and but for magnetic metals and some other magnets set the film's thinning and inner displacements and each slab's far face, which DFT holds as they are. r²SCAN+rVV10 in our DFT code (PAW, 480 eV, dipole correction) relaxed up to 6 Å on each side of the interface, and the same atoms of each slab alone, for up to three pairs of endings. The values are those of the pair with the highest work of separation less the cost of its two cuts, which is the potential's less what the bare slabs gain in DFT. Band edges are those of the unstrained bulk crystals in HSE06, plus any spin–orbit shift from r²SCAN in VASP, lined up by the atoms' potentials in each slab's middle, and followed to the interface along any field there.", "check_against_measurements": {"summary": "The valence offsets were compared with published measurements on 103 pairs, whatever face was measured, and the conduction offsets on 40, many of them derived from measured gaps. They were 0.91 and 0.93 eV off (root mean square). Half of the valence offsets were within 0.38 eV, but 19 missed by over 1 eV, and the worst by 3.9 eV. Sorted afterwards, those with a face that is said to be made neutral by a partly filled plane, or with a warning of a field, did no better than predicting no change, and those with a gap of over 6 eV were about 1.2 eV off. The work and the dipole are unchecked. About a fifth of the library was added after this comparison: most of its magnets, ordered alloys and semimetals, every crystal of over 24 atoms, and those with Pr, Nd or a noble gas.", "properties": {"valence offset": {"bar": "missed, with a mean error in a change of 0.92 eV, against a bar of 0.35 and 1.76 for predicting no change", "least_change_taken_as_resolved": "0.95 eV"}, "conduction offset": {"bar": "missed, with a mean error in a change of 0.70 eV, against a bar of 0.35 and 1.42 for predicting no change", "least_change_taken_as_resolved": "0.95 eV"}}}, "known_limit": "Our DFT code often warns that a k-mesh, which is shifted off Γ, lacks the crystal's symmetry. For 107 bulk crystals with that warning, the HSE06 gaps were within 0.1 eV of VASP's. Its effect on the slabs is untested.", "warnings": ["Nothing tests how far the two crystals would react in time, or whether this interface could be grown. Other faces, endings or oxygen contents can give very different values."], "caution": "Some of these results are doubtful; see the notes after them.", "substrate": {"formula": "TiO2", "space_group": "I4_1/amd", "lattice_lengths_A": [3.785, 3.785, 9.516], "face": "(112)", "cells_in_the_ending": 1, "outer_planes_before_relaxing": "O₂, Ti₂ at 1.0 Å, O₂ at 1.9 Å, O₂ at 2.3 Å", "on_the_relaxed_bare_face": "each element's outermost atom lies at a depth of 0.0 Å for O and 1.0 Å for Ti", "hse06_gap_eV": 3.59, "r2scan_rvv10_gap_without_spin_orbit_coupling_eV": 2.48, "spin_orbit_coupling_included": false, "bare_ionisation_energy_eV": 8.77, "bare_electron_affinity_eV": 5.17}, "film": {"formula": "La4Ti3O12", "space_group": "R-3", "lattice_lengths_A": [5.55, 5.55, 26.082], "face": "(10-14)", "cells_in_the_ending": 1, "outer_planes_before_relaxing": "O, LaO at 0.5 Å, TiO at 1.2 Å, LaO at 1.7 Å (the cut goes through a plane of La₂O₂, and leaves it partly filled, with LaO)", "on_the_relaxed_bare_face": "each element's outermost atom lies at a depth of 0.0 Å for O, 0.7 Å for La and 1.1 Å for Ti", "note": "The lattice lengths are the unstrained crystal's, and the bare levels the strained film's.", "hse06_gap_eV": 4.5, "r2scan_rvv10_gap_without_spin_orbit_coupling_eV": 3.38, "spin_orbit_coupling_included": true, "bare_ionisation_energy_eV": 6.91, "bare_electron_affinity_eV": 2.41}, "fit": "1 cell of La₄Ti₃O₁₂(10-14) on 2 of TiO₂(112), with [1-210] along [11-1], in 58.5 Å² and 191 atoms; the film is strained by −0.9% and −1.6% in the plane and +1.0% along its normal", "values": {"valence_offset_eV": 0.06, "conduction_offset_eV": 0.96, "work_of_separation_J_per_m2": 1.51, "shortest_distance_across_A": 1.87, "interface_dipole_eV": -1.8, "alignment": "between types I and II, as the two valence edges are nearly level"}, "standard_errors": {}, "definitions": {"valence_offset_eV": "The film's valence edge less the substrate's.", "conduction_offset_eV": "The film's conduction edge less the substrate's.", "work_of_separation_J_per_m2": "The energy to part the interface into two relaxed slabs, with the film still strained.", "shortest_distance_across_A": "The shortest distance between an atom of the substrate and one of the film.", "interface_dipole_eV": "How far joining raises the film's levels against the substrate's, from where a common vacuum level puts them."}, "search": ["the learned potential PET-MAD, with D3's dispersion, relaxed 32 placings of 2 pairs of endings, and has a work of separation of 1.64 J/m² for this one", "TiO₂ ends, before relaxing and in one cell of its face, in O₂, Ti₂ at 1.0 Å, O₂ at 1.9 Å, O₂ at 2.3 Å", "La₄Ti₃O₁₂ ends, before relaxing and in one cell of its face, in O, LaO at 0.5 Å, TiO at 1.2 Å, LaO at 1.7 Å (the cut goes through a plane of La₂O₂, and leaves it partly filled, with LaO)"], "other_endings": ["in the same DFT with La₄Ti₃O₁₂ ending in LaO, O at 0.6 Å, TiO at 1.0 Å, LaO at 1.5 Å (the cut goes through a plane of La₂O₃, and leaves it partly filled, with LaO), which ranks 0.52 J/m² behind: valence offset +2.12 eV, conduction offset +3.02 eV, dipole −0.72 eV and work of separation 1.03 J/m², with a bare ionisation energy of 5.93 eV for La₄Ti₃O₁₂ and O–Ti nearest across (its joined cell's furthest atom, of O, moved 1.70 Å; less sure, for a rearranged joined cell and the start of a reaction or of mixing)"], "bonding": "shortest distance across 1.87 Å (O–Ti, the film's atom first); contacts within 1.17 times their covalent radii and 0.7 Å of both atoms' shortest: O–Ti 3.4 per nm² at 1.87–1.88 Å, Ti–O 1.7 per nm² at 2.27 Å, La–O 6.8 per nm² at 2.36–2.77 Å", "structure": {"cell_A": [[0.0, 5.459, 0.0], [-10.706, 0.0, 0.0], [0.0, 0.0, 53.76]], "symbols": "O O Ti Ti O O O O Ti Ti O O O O Ti Ti O O O O Ti Ti O O O O Ti Ti O O O O Ti Ti O O O O Ti Ti O O O O Ti Ti O O O O Ti Ti O O O O Ti Ti O O O O Ti Ti O O O O Ti Ti O O O O Ti Ti O O O O Ti Ti O O O O Ti Ti O O O O Ti Ti O O O O La Ti O O La O O Ti O O La O O Ti O La O O La O Ti O O La O O Ti O O La O O Ti O La O O La O Ti O O La O O Ti O O La O O Ti O La O O La O Ti O O La O O Ti O O La O O Ti O La O O La O Ti O O La O O Ti O O La O O Ti La O O", "substrate_atoms": 96, "positions_from_the_learned_potential_A": [[-1.26, 4.95, 7.35], [-0.08, 2.22, 7.35], [-1.13, 1.0, 8.34], [-0.22, 3.73, 8.34], [-10.64, 0.15, 9.33], [-1.41, 2.88, 9.33], [-4.02, 3.52, 9.59], [-2.67, 0.79, 9.59], [-3.93, 5.18, 10.62], [-2.76, 2.45, 10.62], [-2.67, 4.19, 11.59], [-4.03, 1.46, 11.59], [-1.36, 2.12, 11.97], [-10.68, 4.85, 11.97], [-1.34, 3.83, 12.93], [-0.0, 1.1, 12.93], [-0.0, 2.83, 13.9], [-1.34, 0.1, 13.9], [-4.01, 0.79, 14.29], [-2.68, 3.52, 14.29], [-4.01, 2.52, 15.26], [-2.68, 5.25, 15.26], [-2.68, 1.52, 16.24], [-4.01, 4.25, 16.24], [-1.34, 4.94, 16.62], [-0.0, 2.21, 16.62], [-1.34, 1.21, 17.6], [0.0, 3.94, 17.6], [-0.0, 0.21, 18.57], [-1.34, 2.94, 18.57], [-4.01, 3.62, 18.96], [-2.68, 0.9, 18.96], [-4.01, 5.35, 19.93], [-2.68, 2.62, 19.93], [-2.64, 4.35, 20.86], [-4.04, 1.63, 20.91], [-1.35, 2.25, 21.3], [-10.69, 5.0, 21.31], [-1.36, 3.92, 22.27], [-10.66, 1.23, 22.26], [-0.13, 2.92, 23.36], [-1.21, 0.19, 23.35], [-4.08, 0.9, 23.59], [-2.79, 3.68, 23.44], [-3.95, 2.72, 24.78], [-2.72, 0.02, 24.38], [-2.85, 1.47, 25.6], [-3.39, 4.3, 25.69], [-6.62, 4.95, 7.35], [-5.43, 2.22, 7.35], [-6.48, 1.0, 8.34], [-5.57, 3.73, 8.34], [-5.29, 0.15, 9.33], [-6.76, 2.88, 9.33], [-9.37, 3.52, 9.59], [-8.03, 0.79, 9.59], [-9.29, 5.18, 10.62], [-8.11, 2.45, 10.62], [-8.02, 4.19, 11.59], [-9.38, 1.46, 11.59], [-6.72, 2.12, 11.97], [-5.33, 4.85, 11.97], [-6.69, 3.83, 12.93], [-5.35, 1.1, 12.93], [-5.35, 2.83, 13.9], [-6.69, 0.1, 13.9], [-9.37, 0.79, 14.29], [-8.03, 3.52, 14.29], [-9.37, 2.52, 15.26], [-8.03, 5.25, 15.26], [-8.03, 1.52, 16.24], [-9.37, 4.25, 16.24], [-6.69, 4.94, 16.62], [-5.35, 2.21, 16.62], [-6.69, 1.21, 17.6], [-5.35, 3.94, 17.6], [-5.35, 0.21, 18.57], [-6.69, 2.94, 18.57], [-9.37, 3.62, 18.96], [-8.03, 0.9, 18.96], [-9.37, 5.35, 19.93], [-8.03, 2.62, 19.93], [-8.0, 4.35, 20.88], [-9.39, 1.62, 20.89], [-6.72, 2.29, 21.3], [-5.35, 5.04, 21.29], [-6.62, 4.05, 22.24], [-5.39, 1.36, 22.25], [-5.38, 3.0, 23.27], [-6.66, 0.27, 23.3], [-9.32, 1.01, 23.54], [-8.07, 3.71, 23.52], [-9.29, 2.85, 24.49], [-8.08, 5.45, 24.58], [-8.21, 1.72, 25.67], [-9.55, 4.39, 25.45], [-3.71, 0.86, 46.21], [-5.32, 3.11, 46.41], [-5.75, 5.2, 45.73], [-4.0, 2.52, 45.31], [-10.66, 4.48, 44.87], [-2.07, 2.76, 44.9], [-2.28, 0.02, 44.58], [-4.26, 4.22, 44.28], [-7.26, 4.19, 44.18], [-0.41, 2.97, 43.94], [-4.34, 1.54, 43.79], [-7.06, 1.29, 43.86], [-9.2, 0.14, 43.35], [-9.36, 2.59, 43.28], [-0.83, 1.15, 43.06], [-7.36, 2.86, 42.98], [-0.92, 3.87, 42.46], [-5.61, 0.14, 42.21], [-3.06, 5.32, 42.12], [-5.76, 3.19, 42.01], [-3.34, 2.86, 41.96], [-8.1, 4.33, 41.61], [-1.43, 0.15, 41.32], [-7.73, 1.57, 41.24], [-10.13, 0.39, 40.83], [-10.22, 2.86, 40.69], [-1.75, 1.7, 40.43], [-4.54, 1.34, 40.36], [-8.33, 0.12, 40.14], [-1.41, 4.36, 39.92], [-4.2, 4.0, 39.86], [-6.43, 2.83, 39.55], [-6.52, 5.29, 39.47], [-8.89, 4.06, 39.07], [-4.54, 0.12, 38.96], [-8.57, 1.33, 38.62], [-2.72, 2.86, 38.33], [-0.22, 2.51, 38.26], [-2.91, 0.47, 38.12], [-0.41, 0.11, 38.05], [-5.26, 1.65, 37.75], [-9.29, 2.85, 37.42], [-4.95, 4.38, 37.31], [-7.3, 3.15, 36.9], [-7.4, 0.14, 36.82], [-9.63, 4.43, 36.52], [-1.72, 4.07, 36.45], [-5.5, 2.85, 36.23], [-9.29, 1.63, 36.02], [-1.38, 1.27, 35.95], [-3.6, 0.1, 35.65], [-3.7, 2.56, 35.57], [-6.06, 1.33, 35.16], [-1.71, 2.85, 35.05], [-5.74, 4.06, 34.72], [-10.6, 0.13, 34.42], [-8.09, 5.24, 34.35], [-0.08, 3.2, 34.21], [-8.29, 2.84, 34.14], [-2.43, 4.38, 33.84], [-6.46, 0.12, 33.51], [-2.12, 1.65, 33.4], [-4.48, 0.42, 33.0], [-4.58, 2.87, 32.91], [-6.8, 1.7, 32.61], [-9.6, 1.34, 32.55], [-2.67, 0.12, 32.33], [-6.44, 4.36, 32.12], [-9.23, 3.99, 31.97], [-0.78, 2.86, 31.79], [-0.87, 5.32, 31.66], [-3.27, 4.1, 31.27], [-9.57, 0.11, 31.12], [-2.92, 1.36, 30.87], [-7.66, 2.87, 30.42], [-5.27, 2.53, 30.47], [-7.92, 0.35, 30.26], [-5.38, 0.13, 30.29], [-10.08, 1.87, 30.06], [-3.61, 2.85, 29.56], [-10.24, 4.66, 29.39], [-1.63, 3.1, 29.23], [-1.78, 0.16, 29.05], [-3.89, 4.46, 28.71], [-6.52, 4.11, 28.42], [-10.55, 2.77, 28.57], [-3.78, 1.52, 28.39], [-6.67, 1.43, 28.1], [-8.72, 0.15, 27.77], [-8.79, 3.04, 27.91], [-0.23, 1.32, 27.56], [-6.95, 2.93, 27.09], [-4.97, 0.19, 26.83], [-5.38, 2.51, 25.98], [-7.07, 4.73, 26.0]], "relaxed_positions_A": [[-1.26, 4.95, 7.35], [-0.08, 2.22, 7.35], [-1.13, 1.0, 8.34], [-0.22, 3.73, 8.34], [-10.64, 0.15, 9.33], [-1.41, 2.88, 9.33], [-4.02, 3.52, 9.59], [-2.67, 0.79, 9.59], [-3.93, 5.18, 10.62], [-2.76, 2.45, 10.62], [-2.67, 4.19, 11.59], [-4.03, 1.46, 11.59], [-1.36, 2.12, 11.97], [-10.68, 4.85, 11.97], [-1.34, 3.83, 12.93], [0.0, 1.1, 12.93], [0.0, 2.83, 13.9], [-1.34, 0.1, 13.9], [-4.01, 0.79, 14.29], [-2.68, 3.52, 14.29], [-4.01, 2.52, 15.26], [-2.68, 5.25, 15.26], [-2.68, 1.52, 16.24], [-4.01, 4.25, 16.24], [-1.34, 4.94, 16.62], [0.0, 2.21, 16.62], [-1.34, 1.21, 17.6], [0.0, 3.94, 17.6], [0.0, 0.21, 18.57], [-1.34, 2.94, 18.57], [-4.01, 3.62, 18.96], [-2.68, 0.9, 18.96], [-4.01, 5.35, 19.93], [-2.68, 2.62, 19.93], [-2.64, 4.36, 20.86], [-4.03, 1.63, 20.91], [-1.34, 2.26, 21.3], [-10.69, 5.0, 21.31], [-1.36, 3.94, 22.27], [-10.66, 1.24, 22.27], [-0.13, 2.93, 23.36], [-1.22, 0.2, 23.34], [-4.09, 0.9, 23.59], [-2.78, 3.69, 23.45], [-3.96, 2.73, 24.78], [-2.73, 0.04, 24.38], [-2.84, 1.48, 25.59], [-3.41, 4.31, 25.69], [-6.62, 4.95, 7.35], [-5.43, 2.22, 7.35], [-6.48, 1.0, 8.34], [-5.57, 3.73, 8.34], [-5.29, 0.15, 9.33], [-6.76, 2.88, 9.33], [-9.37, 3.52, 9.59], [-8.03, 0.79, 9.59], [-9.29, 5.18, 10.62], [-8.11, 2.45, 10.62], [-8.02, 4.19, 11.59], [-9.38, 1.46, 11.59], [-6.72, 2.12, 11.97], [-5.33, 4.85, 11.97], [-6.69, 3.83, 12.93], [-5.35, 1.1, 12.93], [-5.35, 2.83, 13.9], [-6.69, 0.1, 13.9], [-9.37, 0.79, 14.29], [-8.03, 3.52, 14.29], [-9.37, 2.52, 15.26], [-8.03, 5.25, 15.26], [-8.03, 1.52, 16.24], [-9.37, 4.25, 16.24], [-6.69, 4.94, 16.62], [-5.35, 2.21, 16.62], [-6.69, 1.21, 17.6], [-5.35, 3.94, 17.6], [-5.35, 0.21, 18.57], [-6.69, 2.94, 18.57], [-9.37, 3.62, 18.96], [-8.03, 0.9, 18.96], [-9.37, 5.35, 19.93], [-8.03, 2.62, 19.93], [-8.0, 4.36, 20.88], [-9.38, 1.63, 20.89], [-6.71, 2.3, 21.3], [-5.35, 5.04, 21.29], [-6.62, 4.06, 22.25], [-5.39, 1.36, 22.25], [-5.38, 3.01, 23.26], [-6.67, 0.27, 23.3], [-9.32, 1.02, 23.55], [-8.08, 3.71, 23.53], [-9.3, 2.85, 24.51], [-8.09, 5.46, 24.6], [-8.21, 1.72, 25.67], [-9.54, 4.4, 25.46], [-3.7, 0.87, 46.24], [-5.31, 3.11, 46.44], [-5.74, 5.2, 45.76], [-3.99, 2.53, 45.34], [-10.65, 4.48, 44.91], [-2.06, 2.76, 44.93], [-2.27, 0.03, 44.62], [-4.25, 4.23, 44.32], [-7.25, 4.2, 44.22], [-0.4, 2.98, 43.98], [-4.33, 1.54, 43.82], [-7.05, 1.29, 43.9], [-9.19, 0.14, 43.39], [-9.35, 2.6, 43.31], [-0.82, 1.15, 43.09], [-7.35, 2.87, 43.01], [-0.91, 3.87, 42.49], [-5.6, 0.15, 42.24], [-3.05, 5.32, 42.15], [-5.75, 3.2, 42.04], [-3.32, 2.87, 42.0], [-8.09, 4.34, 41.64], [-1.42, 0.15, 41.35], [-7.71, 1.58, 41.28], [-10.12, 0.4, 40.86], [-10.21, 2.86, 40.73], [-1.73, 1.71, 40.46], [-4.53, 1.35, 40.39], [-8.32, 0.13, 40.17], [-1.4, 4.37, 39.96], [-4.19, 4.01, 39.89], [-6.41, 2.84, 39.59], [-6.51, 5.29, 39.51], [-8.87, 4.07, 39.1], [-4.53, 0.13, 38.99], [-8.56, 1.34, 38.66], [-2.7, 2.87, 38.36], [-0.2, 2.51, 38.29], [-2.9, 0.47, 38.15], [-0.4, 0.12, 38.08], [-5.24, 1.65, 37.78], [-9.28, 2.86, 37.45], [-4.94, 4.38, 37.34], [-7.29, 3.15, 36.94], [-7.39, 0.14, 36.85], [-9.61, 4.44, 36.55], [-1.7, 4.08, 36.49], [-5.49, 2.86, 36.27], [-9.28, 1.64, 36.05], [-1.36, 1.28, 35.98], [-3.59, 0.11, 35.68], [-3.69, 2.56, 35.6], [-6.05, 1.34, 35.2], [-1.7, 2.86, 35.09], [-5.73, 4.07, 34.75], [-10.58, 0.14, 34.46], [-8.08, 5.24, 34.39], [-0.07, 3.2, 34.25], [-8.28, 2.85, 34.17], [-2.42, 4.38, 33.88], [-6.45, 0.13, 33.54], [-2.11, 1.65, 33.44], [-4.47, 0.42, 33.03], [-4.57, 2.87, 32.95], [-6.79, 1.71, 32.65], [-9.58, 1.35, 32.58], [-2.66, 0.13, 32.36], [-6.44, 4.37, 32.15], [-9.22, 4.0, 31.99], [-0.78, 2.87, 31.82], [-0.86, 5.34, 31.68], [-3.26, 4.11, 31.3], [-9.56, 0.12, 31.16], [-2.92, 1.37, 30.9], [-7.66, 2.89, 30.45], [-5.26, 2.54, 30.48], [-7.92, 0.36, 30.29], [-5.38, 0.14, 30.32], [-10.09, 1.87, 30.08], [-3.6, 2.86, 29.58], [-10.22, 4.65, 29.41], [-1.62, 3.11, 29.26], [-1.76, 0.17, 29.11], [-3.88, 4.47, 28.73], [-6.52, 4.13, 28.43], [-10.55, 2.78, 28.59], [-3.76, 1.54, 28.4], [-6.65, 1.45, 28.12], [-8.72, 0.17, 27.8], [-8.79, 3.04, 27.92], [-0.23, 1.32, 27.6], [-6.95, 2.94, 27.11], [-4.95, 0.21, 26.86], [-5.39, 2.52, 25.98], [-7.06, 4.76, 26.0]], "largest_force_eV_per_A": 0.07}, "notes_on_the_results": {"warnings": ["La₄Ti₃O₁₂'s bare levels, and so the dipole, are those of its partly filled plane, and may be far from a real surface's. So may the line-up, where the crystals hardly bond."]}, "run_times": ["structure search with the learned potential PET-MAD and D3 (191 atoms): 736 s on 16 vCPUs (AMD EPYC).", "r²SCAN+rVV10 potentials and edges of a bulk crystal in our DFT code, 2 runs (6 to 19 atoms): 7 to 8 s each on 16 vCPUs (AMD EPYC, Intel Xeon).", "HSE06 band edges of a bulk crystal in our DFT code (6 atoms): 8 s on 16 vCPUs (AMD EPYC).", "HSE06 band edges of a bulk crystal in our DFT code (19 atoms): 15 s on 60 vCPUs (AMD EPYC).", "r²SCAN+rVV10 relaxation of a slab in our DFT code, 5 runs (95 to 191 atoms): 115 to 635 s each on 16 vCPUs (AMD EPYC, Intel Xeon).", "r²SCAN+rVV10 single point of a slab in our DFT code, 5 runs (95 to 191 atoms): 42 to 148 s each on 16 vCPUs (AMD EPYC)."]}